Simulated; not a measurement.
{"property": "binding of a point defect to a dislocation", "host": "Pt", "host_structure": "fcc", "dislocation": "1/2⟨110⟩ 60° dislocation", "burgers_vector": "1/2⟨110⟩, 2.77 Å long", "line": "⟨110⟩", "glide_plane": "{111}", "defect": "Al in place of Pt", "series": ["Substitutes for Pt, and its vacancy, at the 1/2⟨110⟩ 60° dislocation in Pt, by defect", "Al in place of Pt at the dislocations of Pt, by dislocation", "Substitutional Al at the 1/2⟨110⟩ 60° dislocation in fcc elements, by host"], "definition": "The defect's energy in the perfect crystal less that at its best place found at the core, each over the same cell without it, so that a positive value means attraction. The defect is defined by the atoms added and removed, and may take any shape.", "cell": "A periodic cell of 630 atoms, 8.3 Å long along the line, has two straight dislocations of opposite sign. Each lies 22 Å from the nearest other, and the cell was strained to cancel its mean normal stresses across the line, which leaves shear stresses of up to 0.9 GPa. Like dislocations repeat every 42 Å on a glide plane, which makes a split or spread core narrower than a lone one. One dislocation takes the defect.", "method": "Plane-wave PAW DFT in our DFT code, at 0 K, with no vibrations or spin–orbit coupling. Every run has a cutoff of 330 eV (the middle of its fade, and below the program's default for many elements), with our DFT code's larger frozen core for Pt, and Gaussian smearing of 0.25 eV. PBEsol relaxed the structures, at its own lattice. The values in r²SCAN and RPBE are single points on those, scaled to each one's own volume. Each supercell's energy follows our DFT code's search for lower electronic states, magnetic ones included. The reference is a perfect supercell of 243 atoms with the same length along the line. Forces are under 0.02 eV/Å, with the atoms over 11 Å across the line from the defect held, on a 1×1×2 k-mesh that is shifted by a quarter step. Half-shifted meshes of 2×2×8 and 3×3×8 in the two cells, run from the same moments with no new search, change PBEsol's binding by -0.03 eV, which is added to each method's value. They also decide between places within 0.08 eV.", "search": "At the core the learned potential PET-MAD made 37 relaxations, from unlike sites and from random leaps. DFT relaxed 6 structures: the lowest of those and some sites picked for their strain or bonding. The perfect crystal was searched likewise, with 1 in DFT.", "known_errors": "This kind of calculation narrowly missed its check against measurements. r²SCAN gave 9 of 13 bindings within a factor of 1.5 (median error 18%), while H in Al, N in Fe, O in Ta and Ag in Al were 36 to 70% too weak. Differences between like cases had 13 of 16 signs right, but a median error of 53%, where 50% was allowed. That covers only the hosts Al, Fe, Ni, Cu, Ag, Ta and W. In a test with embedded-atom potentials, this cell bound a vacancy 15% more strongly in Al and 26% more strongly in Cu than a cell over twice as wide. In 5 DFT repeats, a line at least half as long again changed the binding by 0.015 eV (3%) on average. In 11 random cases, a search twice as wide and from another seed changed none by over 0.03 eV (3%). On nine bindings in Al, Cu, Mo and W, eight of them in smaller cells, r²SCAN in VASP differed by 0.012 eV (2%) on average, and by at most 0.035 eV (9%). On 27 in Al, Nb and Ta it differed by 0.029 eV (4%) on average, and most for Fe, whose moments differed too: by 0.12 eV (14%) in Ta, and by 0.23 eV in Nb, where our DFT code found no binding. In 58 tests of r²SCAN, PBEsol and RPBE on small cells, these settings gave forces within 0.5% of those at 600 eV with the default cores.", "doubts": ["Some of these results are doubtful; see the notes after them."], "binding_energy_eV": {"PBEsol": 0.02, "r²SCAN": 0.01, "RPBE": 0.02}, "agreement": "At least one is within 0.03 eV of zero, so the sign is unsure. They span 0.01 eV, or 60% of their mean size.", "by_place": {"about": "PBEsol's binding at each unlike place that it relaxed, on the relaxations' mesh, plus the finer meshes' change of the best place's binding. So the other rows can be 0.1 eV off.", "columns": ["x from the core's middle (Å)", "y", "the clean site's volume (% over the crystal's)", "nearest atoms", "binding (eV)"], "rows": [[1.8, -5.0, -1.1, "12 Pt at 2.65–2.77 Å", 0.02], [1.0, 2.0, 7.7, "11 Pt at 2.54–3.04 Å", 0.01], [-7.7, -11.7, -0.2, "12 Pt at 2.70–2.77 Å", -0.01, "between the dislocations"], [2.5, -0.4, -0.4, "11 Pt at 2.52–2.87 Å", -0.01], [-1.3, -2.7, -1.1, "12 Pt at 2.62–2.80 Å", -0.04], [-2.0, -0.4, -1.8, "11 Pt at 2.54–2.82 Å", -0.05]]}, "structures_in_PBEsol": {"about": "Of the main states. Atoms are given in Å from the guest, with z along the line, and at the core y normal to {111}. The crystal's nearest neighbours are 2.77 Å apart. A Löwdin charge depends on its basis, and suits only a comparison of the two places.", "clean_core": {"atoms_unlike_the_crystal's_by_common_neighbour_analysis_in_2.77_ang_of_line": {"hcp": 4, "other": 3}}, "at_the_core": {"ang_from_the_core's_middle": 5.3, "side": "the extra half-plane's (compressed)", "clean_site's_Voronoi_volume_percent_over_the_crystal's": -1.1, "nearest_atoms": "12 Pt at 2.65–2.77 Å", "ang_off_its_site": 0.01, "host_atoms_that_moved_over_0.3_bonds": 0, "Lowdin_charge_e": -0.49, "moment_added_to_the_cell_muB": 0.0, "atoms": ["Al 0.00 0.00 0.00", "Pt -2.30 -0.05 -1.32", "Pt 2.32 0.06 1.30", "Pt -0.78 2.23 -1.33", "Pt -2.31 -0.05 1.41", "Pt 0.78 -2.23 1.34", "Pt 0.01 -0.01 2.73", "Pt 2.33 0.06 -1.42", "Pt 0.00 -0.01 -2.73", "Pt 0.78 -2.24 -1.39", "Pt -0.78 2.23 1.41", "Pt 1.54 2.29 -0.03", "Pt -1.55 -2.30 0.01", "Pt 3.15 -2.19 -0.08", "Pt -3.12 2.23 0.10", "Pt 1.55 2.32 2.74", "Pt -1.56 -2.32 -2.76", "Pt -1.56 -2.32 2.79", "Pt 1.55 2.32 -2.80"]}, "in_the_perfect_crystal": {"nearest_atoms": "12 Pt at 2.72–2.74 Å", "ang_off_its_site": 0.0, "host_atoms_that_moved_over_0.3_bonds": 0, "Lowdin_charge_e": -0.48, "moment_added_to_the_cell_muB": 0.0, "atoms": ["Al 0.00 0.00 0.00", "Pt -1.57 -2.22 0.00", "Pt 1.57 2.22 0.00", "Pt 0.00 0.00 -2.73", "Pt 0.00 0.00 2.73", "Pt -0.79 2.23 1.37", "Pt -2.37 0.00 1.37", "Pt 0.79 -2.23 -1.37", "Pt 2.37 0.00 -1.37", "Pt 2.37 0.00 1.37", "Pt -2.37 0.00 -1.37", "Pt 0.79 -2.23 1.37", "Pt -0.79 2.23 -1.37", "Pt -1.60 -2.26 2.77", "Pt 1.60 2.26 -2.77", "Pt 1.60 2.26 2.77", "Pt -1.60 -2.26 -2.77", "Pt 3.20 -2.26 0.00", "Pt -3.20 2.26 0.00"]}}, "notes_on_the_results": {"doubts": ["The defect is hardly bound or is repelled, so the value is only that of the best place tried, 5 Å from the core's middle, and would tend to zero farther out."]}, "run_times": ["PBEsol relaxation of the host alone in the dipole's cell, with a search for lower electronic states, in our DFT code (630 atoms): 167 s on one H200.", "a search of a defect's sites and shapes, with the learned potential PET-MAD, 2 runs (243 to 630 atoms): 152 to 286 s each on 16 vCPUs (AMD EPYC).", "PBEsol relaxation of the defect in the dipole's cell, with a search for lower electronic states, in our DFT code, 6 runs (630 atoms): 156 to 162 s each on one H100.", "PBEsol single point of the host alone in the dipole's cell, on a finer mesh, in our DFT code (630 atoms): 90 s on one H200.", "PBEsol single point of the defect in the dipole's cell, on a finer mesh, in our DFT code, 3 runs (630 atoms): 163 to 164 s each on one H100.", "r²SCAN single point of the defect in the dipole's cell, with a search for lower electronic states, in our DFT code (630 atoms): 262 s on one H100.", "r²SCAN single point of the host alone in the dipole's cell, with a search for lower electronic states, in our DFT code (630 atoms): 267 s on one H100.", "RPBE single point of the defect in the dipole's cell, with a search for lower electronic states, in our DFT code (630 atoms): 140 s on one H100.", "RPBE single point of the host alone in the dipole's cell, with a search for lower electronic states, in our DFT code (630 atoms): 136 s on one H100.", "PBEsol relaxation of the host alone in the perfect supercell, with a search for lower electronic states, in our DFT code (243 atoms): 576 s on 16 vCPUs (AMD EPYC).", "PBEsol relaxation of the defect in the perfect supercell, with a search for lower electronic states, in our DFT code (243 atoms): 27 s on one H100.", "PBEsol single point of the host alone in the perfect supercell, on a finer mesh, in our DFT code (243 atoms): 25 s on one H200.", "PBEsol single point of the defect in the perfect supercell, on a finer mesh, in our DFT code (243 atoms): 26 s on one H100.", "r²SCAN single point of the defect in the perfect supercell, with a search for lower electronic states, in our DFT code (243 atoms): 39 s on one H100.", "r²SCAN single point of the host alone in the perfect supercell, with a search for lower electronic states, in our DFT code (243 atoms): 1,167 s on 16 vCPUs (AMD EPYC).", "RPBE single point of the defect in the perfect supercell, with a search for lower electronic states, in our DFT code (243 atoms): 23 s on one H100.", "RPBE single point of the host alone in the perfect supercell, with a search for lower electronic states, in our DFT code (243 atoms): 668 s on 16 vCPUs (AMD EPYC)."]}